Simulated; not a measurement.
{"material": "amorphous Si₉₄Ti₆ oxynitride with 30% N", "family": "silicate, aluminate and oxynitride glasses", "design": {"Al": 0, "Mg": 0, "Sr": 0, "La": 0, "Y": 0, "Sc": 0, "Ta": 0, "Ti": 6, "nitrogen": 30}, "nominal_atomic_percent": {"Si": 34.32, "Ti": 2.19, "O": 44.44, "N": 19.05}, "method": "One small cell of this glass, which a learned potential quenched from the melt. r²SCAN in the DFT code relaxed the atoms without spin, in a cell whose volume the potential had set, and HSE06 was run on the result. A gap lies between a cell's highest filled and lowest empty levels at Γ, so tail and defect states count. The formation energy is from the elements' crystals and O₂ and N₂ molecules, with no correction. The quench is many orders of magnitude faster than any real melt's, and the glass has no hydrogen or pores, so a deposited film may be denser or lighter. This composition may crystallise, unmix or lose nitrogen when it is really melted.", "check_against_measurements": "None of these values has been checked against measurements.", "atoms_in_the_cell": {"N": 16, "O": 36, "Si": 28, "Ti": 2}, "shows_crystalline_order": false, "formation_energy_ev_per_atom": -2.244, "r2scan_gap_ev": 3.056, "hse06_gap_ev": 3.971, "relaxation": {"converged": true, "steps": 4, "energy_change_ev": -0.135, "largest_force_left_ev_per_angstrom": 0.046}, "structure_from_the_learned_potential": {"cubic_cell_side_angstrom": 10.264, "positions_angstrom": {"N": [[5.897, 1.383, 8.233], [2.163, 8.38, 5.657], [6.877, 5.472, 4.171], [4.653, 7.565, 4.46], [3.024, 0.696, 8.738], [2.677, 3.541, 4.974], [8.235, 3.362, 5.611], [8.884, 5.104, 7.842], [1.751, 8.69, 0.257], [1.404, 1.329, 6.147], [0.522, 0.799, 9.934], [5.503, 3.413, 5.87], [3.865, 3.048, 7.692], [0.213, 3.582, 0.942], [7.273, 2.536, 3.492], [0.092, 6.225, 10.202]], "O": [[3.237, 0.375, 4.229], [5.339, 9.724, 9.492], [5.708, 6.305, 1.939], [3.916, 5.461, 6.787], [3.502, 10.252, 1.616], [2.208, 6.129, 4.334], [9.158, 5.735, 2.447], [4.846, 1.856, 2.768], [4.209, 7.906, 0.836], [0.017, 2.483, 4.156], [2.881, 3.03, 0.123], [4.446, 9.703, 6.712], [8.833, 7.756, 8.664], [2.268, 4.574, 2.275], [8.471, 2.6, 8.946], [9.297, 8.542, 0.866], [8.138, 4.759, 0.151], [6.669, 9.198, 5.412], [1.244, 9.222, 7.928], [6.873, 7.743, 0.189], [8.197, 7.949, 3.743], [4.414, 4.938, 3.705], [9.248, 5.903, 5.175], [3.138, 7.48, 8.1], [8.65, 0.436, 4.568], [2.16, 2.049, 2.431], [0.481, 4.013, 6.208], [5.589, 7.419, 7.097], [0.693, 6.713, 7.479], [6.397, 4.042, 8.429], [1.269, 2.99, 8.449], [7.885, 10.058, 9.536], [2.454, 8.178, 2.842], [6.771, 10.149, 2.903], [6.549, 1.46, 0.831], [5.03, 6.19, 9.386]], "Si": [[9.264, 4.608, 6.201], [2.747, 2.456, 8.827], [1.842, 3.272, 1.394], [2.867, 7.606, 4.323], [7.935, 4.129, 8.903], [8.151, 8.531, 9.924], [3.415, 1.098, 2.793], [9.753, 6.404, 8.517], [1.804, 7.858, 7.235], [3.01, 8.747, 1.429], [0.385, 7.778, 0.507], [5.334, 8.432, 5.85], [1.138, 2.78, 5.378], [4.594, 0.204, 8.241], [6.39, 1.447, 2.477], [3.851, 3.914, 6.206], [5.595, 2.92, 7.569], [2.811, 4.753, 3.775], [6.785, 3.765, 4.745], [6.529, 0.648, 9.676], [1.634, 10.032, 9.309], [7.639, 9.47, 4.124], [9.54, 5.019, 0.995], [8.707, 2.104, 4.443], [4.445, 6.54, 7.895], [5.474, 7.007, 0.487], [5.441, 6.178, 3.547], [8.396, 6.285, 3.84]], "Ti": [[2.553, 0.052, 5.89], [10.209, 2.414, 9.585]]}}, "structure_relaxed_by_dft": {"cubic_cell_side_angstrom": 10.264, "positions_angstrom": {"N": [[5.884, 1.377, 8.229], [2.131, 8.4, 5.649], [6.886, 5.492, 4.17], [4.636, 7.566, 4.475], [3.034, 0.712, 8.762], [2.674, 3.551, 4.97], [8.232, 3.371, 5.607], [8.913, 5.076, 7.862], [1.749, 8.705, 0.266], [1.357, 1.31, 6.094], [0.486, 0.767, 9.978], [5.507, 3.409, 5.862], [3.869, 3.044, 7.688], [0.226, 3.582, 0.938], [7.286, 2.538, 3.484], [0.101, 6.231, 10.221]], "O": [[3.267, 0.384, 4.21], [5.333, 9.71, 9.488], [5.694, 6.31, 1.945], [3.924, 5.46, 6.787], [3.497, 10.259, 1.607], [2.204, 6.132, 4.329], [9.165, 5.75, 2.45], [4.855, 1.856, 2.755], [4.2, 7.916, 0.839], [0.003, 2.503, 4.131], [2.893, 3.03, 0.13], [4.457, 9.701, 6.725], [8.845, 7.74, 8.676], [2.289, 4.584, 2.269], [8.45, 2.563, 8.972], [9.29, 8.541, 0.859], [8.149, 4.766, 0.149], [6.669, 9.191, 5.418], [1.244, 9.233, 7.943], [6.864, 7.717, 0.189], [8.216, 7.965, 3.748], [4.428, 4.95, 3.715], [9.266, 5.903, 5.173], [3.131, 7.49, 8.088], [8.653, 0.445, 4.594], [2.168, 2.054, 2.42], [0.48, 3.997, 6.201], [5.586, 7.417, 7.103], [0.7, 6.715, 7.496], [6.417, 4.042, 8.411], [1.26, 2.932, 8.456], [7.875, 10.033, 9.53], [2.44, 8.166, 2.839], [6.786, 10.15, 2.913], [6.551, 1.435, 0.823], [5.009, 6.194, 9.385]], "Si": [[9.271, 4.608, 6.204], [2.753, 2.469, 8.843], [1.854, 3.283, 1.389], [2.847, 7.614, 4.338], [7.947, 4.096, 8.92], [8.14, 8.509, 9.924], [3.422, 1.109, 2.774], [9.767, 6.389, 8.528], [1.795, 7.875, 7.223], [3.005, 8.75, 1.438], [0.382, 7.804, 0.465], [5.328, 8.432, 5.863], [1.128, 2.778, 5.345], [4.595, 0.197, 8.241], [6.398, 1.441, 2.472], [3.854, 3.912, 6.203], [5.599, 2.914, 7.566], [2.824, 4.757, 3.772], [6.788, 3.774, 4.734], [6.522, 0.635, 9.667], [1.629, 10.057, 9.311], [7.643, 9.484, 4.144], [9.547, 5.011, 1.004], [8.705, 2.113, 4.442], [4.436, 6.547, 7.889], [5.45, 7.002, 0.489], [5.441, 6.198, 3.559], [8.409, 6.3, 3.846]], "Ti": [[2.546, 0.095, 5.856], [10.202, 2.375, 9.598]]}}, "run_times": ["a learned potential's quench at 7 K/ps in LAMMPS, 4 melts to a run, 4 runs (397 to 400 atoms): 4,153 to 4,520 s each on 4 vCPUs (AMD EPYC).", "a learned potential's quench of 6 small cells in LAMMPS (82 atoms): 222 s on 4 vCPUs (AMD EPYC).", "r²SCAN relaxation, 6 runs (77 to 82 atoms): 24 to 50 s each on 16 vCPUs (AMD EPYC).", "r²SCAN single point, 6 runs (77 to 82 atoms): 6 to 12 s each on 16 vCPUs (AMD EPYC).", "HSE06 single point, 6 runs (77 to 82 atoms): 17 to 22 s each on 16 vCPUs (AMD EPYC)."]}